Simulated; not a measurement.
{"series": "Ordered monolayers: R = 1H,1H,2H,2H-perfluorodecyl; bare Rh(111); 3.22 molecules per nm²", "what_changes": "the head", "about": "These values are gathered from the members' own records, and the series may have further members that aren't given here. A pair of members is compared in the methods that have both. The methods disagree on it if two put it in opposite orders, each by more than any stated margin, and it's otherwise too close to tell if one is within that margin. Signs are counted likewise. A percentage is null where the mean size is within the margin. Agreement between methods doesn't show that they're right.", "quantities": [{"quantity": "the energy of the equation, per molecule, in eV", "methods_and_checks": ["Plane-wave PAW DFT in VASP 6.6.1, at 0 K with no vibrations. rev-vdW-DF2 relaxed the structures, and r²SCAN+rVV10, optB88-vdW and BEEF-vdW are single points on those. These calculations missed our marks against measured monolayers, as their changes of work function are off by 69 to 87%, mostly too negative, and their energies are unchecked. A second, harder search of 55 random layers found a packing over 0.1 eV lower for 3 of them, by up to 0.3 eV (16%). It moved their changes of work function, which depend strongly on the packing, by about 0.14 eV (12%) on average, and by up to 1.6 eV."], "members": [{"member": "R–COOH → RCOO* + ½ H₂", "rev-vdW-DF2": -1.46, "r²SCAN+rVV10": -1.82, "optB88-vdW": -1.99, "BEEF-vdW": -1.39}, {"member": "R–C≡CH → RCC* + ½ H₂", "rev-vdW-DF2": -2.68, "r²SCAN+rVV10": -3.11, "optB88-vdW": -2.94, "BEEF-vdW": -2.28}, {"member": "R–NH₂ → RNH₂*", "rev-vdW-DF2": -1.8, "r²SCAN+rVV10": -2.17, "optB88-vdW": -2.31, "BEEF-vdW": -1.56}, {"member": "R–OH → RO* + ½ H₂", "rev-vdW-DF2": -0.94, "r²SCAN+rVV10": -1.26, "optB88-vdW": -1.45, "BEEF-vdW": -0.8}, {"member": "R–PO(OH)₂ → RPO₃* + H₂", "rev-vdW-DF2": -1.51, "r²SCAN+rVV10": -1.89, "optB88-vdW": -2.06, "BEEF-vdW": -1.28}, {"member": "R–PO(OH)₂ → RPO₃H* + ½ H₂", "rev-vdW-DF2": -1.98, "r²SCAN+rVV10": -2.46, "optB88-vdW": -2.56, "BEEF-vdW": -1.69}, {"member": "R–SH → RS* + ½ H₂", "rev-vdW-DF2": -2.65, "r²SCAN+rVV10": -3.02, "optB88-vdW": -3.07, "BEEF-vdW": -2.43}, {"member": "R–SO₃H → RSO₃* + ½ H₂", "rev-vdW-DF2": -1.88, "r²SCAN+rVV10": -2.37, "optB88-vdW": -2.46, "BEEF-vdW": -1.68}], "agreement": {"margin": 0.1, "all methods": {"on_each_member's_sign": {"agree": 8, "disagree": 0}, "on_each_pair's_order": {"agree": 24, "disagree": 0, "too_close_to_tell": 4}}, "r²SCAN+rVV10 against rev-vdW-DF2": {"on_each_member's_sign": {"agree": 8, "disagree": 0}, "on_each_pair's_order": {"agree": 24, "disagree": 0, "too_close_to_tell": 4}, "mean_difference": -0.4, "mean_absolute_difference_as_percent_of_the_mean_size": 21.5, "mean_absolute_difference_in_changes_between_members_as_percent_of_their_mean_size": 10.1}, "optB88-vdW against rev-vdW-DF2": {"on_each_member's_sign": {"agree": 8, "disagree": 0}, "on_each_pair's_order": {"agree": 24, "disagree": 0, "too_close_to_tell": 4}, "mean_difference": -0.492, "mean_absolute_difference_as_percent_of_the_mean_size": 26.4, "mean_absolute_difference_in_changes_between_members_as_percent_of_their_mean_size": 16.2}, "BEEF-vdW against rev-vdW-DF2": {"on_each_member's_sign": {"agree": 8, "disagree": 0}, "on_each_pair's_order": {"agree": 24, "disagree": 0, "too_close_to_tell": 4}, "mean_difference": 0.224, "mean_absolute_difference_as_percent_of_the_mean_size": 12.0, "mean_absolute_difference_in_changes_between_members_as_percent_of_their_mean_size": 16.3}}}, {"quantity": "the change of work function, in eV", "methods_and_checks": ["Plane-wave PAW DFT in VASP 6.6.1, at 0 K with no vibrations. rev-vdW-DF2 relaxed the structures, and r²SCAN+rVV10, optB88-vdW and BEEF-vdW are single points on those. These calculations missed our marks against measured monolayers, as their changes of work function are off by 69 to 87%, mostly too negative, and their energies are unchecked. A second, harder search of 55 random layers found a packing over 0.1 eV lower for 3 of them, by up to 0.3 eV (16%). It moved their changes of work function, which depend strongly on the packing, by about 0.14 eV (12%) on average, and by up to 1.6 eV."], "members": [{"member": "R–COOH → RCOO* + ½ H₂", "rev-vdW-DF2": 0.45, "r²SCAN+rVV10": 0.51, "optB88-vdW": 0.51, "BEEF-vdW": 0.66}, {"member": "R–C≡CH → RCC* + ½ H₂", "rev-vdW-DF2": 0.06, "r²SCAN+rVV10": 0.1, "optB88-vdW": 0.09, "BEEF-vdW": 0.22}, {"member": "R–NH₂ → RNH₂*", "rev-vdW-DF2": -1.07, "r²SCAN+rVV10": -1.06, "optB88-vdW": -1.06, "BEEF-vdW": -0.97}, {"member": "R–OH → RO* + ½ H₂", "rev-vdW-DF2": -0.1, "r²SCAN+rVV10": -0.03, "optB88-vdW": -0.06, "BEEF-vdW": 0.07}, {"member": "R–PO(OH)₂ → RPO₃* + H₂", "rev-vdW-DF2": 1.05, "r²SCAN+rVV10": 1.24, "optB88-vdW": 1.13, "BEEF-vdW": 1.32}, {"member": "R–PO(OH)₂ → RPO₃H* + ½ H₂", "rev-vdW-DF2": -0.67, "r²SCAN+rVV10": -0.59, "optB88-vdW": -0.63, "BEEF-vdW": -0.44}, {"member": "R–SH → RS* + ½ H₂", "rev-vdW-DF2": -0.12, "r²SCAN+rVV10": -0.06, "optB88-vdW": -0.08, "BEEF-vdW": 0.06}, {"member": "R–SO₃H → RSO₃* + ½ H₂", "rev-vdW-DF2": 0.47, "r²SCAN+rVV10": 0.56, "optB88-vdW": 0.52, "BEEF-vdW": 0.69}], "agreement": {"margin": 0.3, "all methods": {"on_each_member's_sign": {"agree": 5, "disagree": 0, "too_close_to_tell": 3}, "on_each_pair's_order": {"agree": 24, "disagree": 0, "too_close_to_tell": 4}}, "r²SCAN+rVV10 against rev-vdW-DF2": {"on_each_member's_sign": {"agree": 5, "disagree": 0, "too_close_to_tell": 3}, "on_each_pair's_order": {"agree": 24, "disagree": 0, "too_close_to_tell": 4}, "mean_difference": 0.075, "mean_absolute_difference_as_percent_of_the_mean_size": 15.0, "mean_absolute_difference_in_changes_between_members_as_percent_of_their_mean_size": 7.1}, "optB88-vdW against rev-vdW-DF2": {"on_each_member's_sign": {"agree": 5, "disagree": 0, "too_close_to_tell": 3}, "on_each_pair's_order": {"agree": 24, "disagree": 0, "too_close_to_tell": 4}, "mean_difference": 0.0437, "mean_absolute_difference_as_percent_of_the_mean_size": 8.8, "mean_absolute_difference_in_changes_between_members_as_percent_of_their_mean_size": 3.0}, "BEEF-vdW against rev-vdW-DF2": {"on_each_member's_sign": {"agree": 5, "disagree": 0, "too_close_to_tell": 3}, "on_each_pair's_order": {"agree": 24, "disagree": 0, "too_close_to_tell": 4}, "mean_difference": 0.193, "mean_absolute_difference_as_percent_of_the_mean_size": 38.6, "mean_absolute_difference_in_changes_between_members_as_percent_of_their_mean_size": 7.7}}}]}